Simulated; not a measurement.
{"reaction": "ZrF4 + GeH3 → ZrF3 + GeH3F", "what": "Abstraction in the gas: GeH3 takes F from Zr.", "about": "One reaction of two uncharged molecules in the gas. The first is a precursor for atomic layer or chemical vapour deposition, a fragment of one or the product of its earlier exchanges, and the other a co-reactant, etchant, by-product or radical that it may meet. Such reactions run where doses overlap, and are only analogues of those on a surface. The reaction was listed by rule, so the same pair may react faster in another way, and its molecules may never have been made. Each is taken as a monomer, though some, such as BH3 and many of Al's, dimerise. Formulas show which atoms are joined, and no multiple bonds.", "method": {"program": "PySCF 2.15.1, in Gaussian basis sets with density fitting. Elements beyond Kr have scalar-relativistic core potentials, and lighter ones no relativity.", "search": "The learned potential OrbMol-v2 searched each molecule's shapes, conformers and spins. It sought the path from random guesses with the bonds half made, and by drawing the free molecules together, and followed each saddle down on both sides. Isomers of one complex are taken to interconvert freely.", "structures": "The lowest few forms of each molecule and the lowest path's saddles were relaxed in ωB97X-D3(BJ), in def2-TZVP with def2-SVP on C and H. So were that path's intermediates, and the reactants' complex and the deepest one where the potential binds them by over 34 kJ/mol, in one whole spin. That functional also gave the harmonic vibrations (by finite differences), the dipoles, the Mayer bond orders and the Hirshfeld charges, whose free atoms are spherical, spin-restricted Hartree–Fock ones.", "energies": "Single points on those structures in def2-TZVPD, with no counterpoise correction. ωB97M-V is the main method, and each molecule has the spin that is lowest in it. Open shells are unrestricted, and so is a singlet saddle, pair's complex or molecule with a partly filled d shell, where ωB97X-D3(BJ) finds that lower. Those states were tested for stability only in that functional, from which the others start. The d⁰ molecules of Cr, Ru and Os were tested too, unless a doubt says otherwise, but are taken as open shells only where all four functionals prefer that by 8 kJ/mol or more, since exact exchange favours it. Other singlet molecules are restricted and untested. r²SCAN has no exact exchange, and usually puts barriers too low. Spin–orbit coupling is left out, but for the levels of free O, OH and halogen atoms, which are from separate first-order PBE0 runs in our DFT code.", "CCSD(T)": "On restricted Hartree–Fock orbitals with a frozen core, in def2-TZVPP, plus MP2's change on going to def2-QZVPP. It isn't extrapolated to a complete basis. Transition metals' outer s and p shells, and the d shells of Ga to Br and In to I, are correlated in these valence bases with no counterpoise correction, which overbinds their saddles and complexes (by up to 26 kJ/mol, or 39%, in a few tests in MP2).", "thermal_terms": "Ideal gases at 1 bar, of rigid rotors with unscaled harmonic vibrations, each in one conformer. The entropy of modes under about 100 cm⁻¹ is damped by Grimme's formula. All the methods share these terms.", "rates": "Transition-state theory from the free reactants over each saddle, with Eckart's tunnelling. That is in series with their meeting, as hard spheres 5 Å across, and with the products' parting, by detailed balance with such a meeting (or for a single product, with its falling apart at kT/h). They're forward rates, in the limit of high pressure, with any complex in a steady state. An error of 10 kJ/mol changes one eightfold at 300 °C. The shared entropies' error can be tenfold too, and isn't in the spread."}, "known_errors": ["Against measurements on small molecules, ωB97M-V missed three of our five marks. Its reaction enthalpies are off by 7 kJ/mol on average (8%) in 27 cases with no transition metal, which passed, and by 20 (24%) in 14 with one, which missed. Its 16 rates of abstraction are off threefold on average, which passed. Its 12 other rates are off twentyfold, and their changes between like cases by 106%, which missed. The worst are its only two of transition metals: Ti(NMe2)4 with NH3 is ten million times too slow, for no known reason, and Fe(CO)4 with H2, which changes spin, 20,000 times too fast. Its 20 activation energies are off by 7 kJ/mol (42%), which missed. In that order CCSD(T), which lacks that Ti case, is off by 6%, 16%, elevenfold, eightfold and 21%. Four more cases have no calculated rate. Nearly all the rates are of silanes and germanes, and none is of Mo, W, Ru, Rh or Ir, nor of an exchange between centres, a silylation, an addition to an oxo or a transfer of O.", "In 47 random cases with a rate, most of them small, a separate search from other random starts gave one over ten times higher in 1 (2%), by 300,000 times, and over ten times lower in 2.", "DFT refines only the potential's lowest saddle for a stage, unless that fails. "], "molecules": {"ZrF4": {"spin": "singlet", "reacting_bonds": ["Zr–F 1.90 Å, order 0.92"], "charges_e": ["Zr +1.06"], "dipole_D": 0.01, "symmetry_number": 12}, "GeH3": {"spin": "doublet", "dipole_D": 0.02, "symmetry_number": 3}, "ZrF3": {"spin": "doublet", "charges_e": ["Zr +0.85"], "dipole_D": 0.03, "symmetry_number": 6}, "GeH3F": {"spin": "singlet", "reacting_bonds": ["Ge–F 1.75 Å, order 0.92"], "charges_e": ["Ge +0.41"], "dipole_D": 2.18, "symmetry_number": 3}}, "reaction_enthalpy_at_298_K_kJ_mol": {"ωB97M-V": 120.1, "PW6B95-D3(BJ)": 116.5, "PBE0-D3(BJ)": 120.6, "r²SCAN-D4": 130.1, "CCSD(T)": 123.5, "range": "13.6 kJ/mol, 11% of their mean size", "signs": "agree"}, "of_which_zero_point_kJ_mol": 6.5, "reaction_entropy_at_298_K_J_mol_K": 13.4, "ωB97M-V_reaction_free_energy_at_1_bar_kJ_mol": {"100 °C": 115.4, "200 °C": 114.7, "300 °C": 114.2, "400 °C": 113.8}, "paths": [{"whole_spin": "doublet", "tries": 192, "path": "The lowest found. A lower one may exist.", "stages": [{"saddle_between": "the reactants' complex and the products' complex, by descents in DFT", "imaginary_mode_cm-1": "71i", "enthalpy_over_the_free_reactants_at_298_K_kJ_mol": {"ωB97M-V": 82.8, "PW6B95-D3(BJ)": 75.1, "PBE0-D3(BJ)": 77.8, "r²SCAN-D4": 78.9, "CCSD(T)": 86.8, "range": "11.7 kJ/mol, 15% of their mean size", "signs": "agree"}, "of_which_zero_point_kJ_mol": 8.1, "entropy_at_298_K_J_mol_K": -135.1, "parting": ["Zr–F 2.24 Å, order 0.27"], "forming": ["Ge–F 1.84 Å, order 0.62"], "other_bonds_between_the_two": ["Zr–Ge 3.16 Å, order 0.33"], "charge_on_the_first_reactants_atoms_e": -0.31, "spin_on_them": 0.78, "structure_Å": "Zr 0.00 0.00 0.00; F 0.24 0.99 1.62; F -1.81 0.28 -0.59; F 0.94 -1.66 0.20; F 0.51 -0.16 -2.18; Ge 1.58 1.32 -2.40; H 2.84 1.14 -1.55; H 0.75 2.57 -2.10; H 1.84 1.13 -3.89"}], "lowest_complexes_found": [{"what": "the reactants' complex", "enthalpy_over_the_free_reactants_at_298_K_kJ_mol": {"ωB97M-V": -9.0, "PW6B95-D3(BJ)": -14.8, "PBE0-D3(BJ)": -13.6, "r²SCAN-D4": -14.8, "range": "5.8 kJ/mol, 44% of their mean size", "signs": "agree"}, "entropy_at_298_K_J_mol_K": -117.1, "parting": ["Zr–F 1.91 Å, order 0.90"], "forming": ["Ge–F 3.28 Å, order 0.00"], "other_bonds_between_the_two": ["Zr–Ge 3.22 Å, order 0.20"], "charge_on_the_first_reactants_atoms_e": -0.16, "spin_on_them": 0.22}]}], "rates": {"°C": [100, 200, 300, 400], "log10_rate_constant_cm3_per_molecule_and_s": {"ωB97M-V": [-25.8, -22.7, -20.9, -19.7], "PW6B95-D3(BJ)": [-25.2, -22.0, -20.3, -19.1], "PBE0-D3(BJ)": [-25.8, -22.4, -20.5, -19.3], "r²SCAN-D4": [-27.1, -23.3, -21.0, -19.5], "CCSD(T)": [-26.3, -23.1, -21.3, -20.0], "range": [1.9, 1.3, 1.0, 0.9]}, "ωB97M-V_log10_chance_per_collision": [-16.3, -13.3, -11.5, -10.3], "ωB97M-V_limited_at_300_°C_by": "a saddle", "ωB97M-V_tunnelling_factor_at_the_highest_saddle": [1.0, 1.0, 1.0, 1.0]}, "run_times": ["search over shapes, conformers and spins, with the learned potential OrbMol-v2, 4 runs (4 to 5 atoms): 11 to 18 s each on 4 vCPUs (AMD EPYC, Intel Xeon).", "ωB97X-D3(BJ) relaxations and vibrations, and single points in four functionals, in PySCF (5 atoms): 78 s on 8 vCPUs (AMD EPYC).", "ωB97X-D3(BJ) relaxations and vibrations, and single points in four functionals, in PySCF, 2 runs (4 to 5 atoms): 32 to 65 s each on 4 vCPUs (AMD EPYC, Intel Xeon).", "ωB97X-D3(BJ) relaxations and vibrations, and single points in four functionals, in PySCF (4 atoms): 125 s on 16 vCPUs (AMD EPYC).", "search for a reaction's path, with the learned potential OrbMol-v2, 2 runs (9 atoms): 141 to 202 s each on 16 vCPUs (AMD EPYC, Intel Xeon).", "ωB97X-D3(BJ) saddle search and vibrations, and single points in four functionals, in PySCF (9 atoms): 2,181 s on 8 vCPUs (AMD EPYC).", "ωB97X-D3(BJ) relaxation of a complex, its vibrations, and single points in four functionals, in PySCF (9 atoms): 714 s on 8 vCPUs (AMD EPYC).", "CCSD(T) in a triple-zeta basis, and MP2 in that and a quadruple-zeta one, in PySCF (9 atoms): 5,634 s on 32 vCPUs (AMD EPYC).", "CCSD(T) in a triple-zeta basis, and MP2 in that and a quadruple-zeta one, in PySCF, 2 runs (4 to 5 atoms): 151 to 234 s each on 8 vCPUs (AMD EPYC).", "CCSD(T) in a triple-zeta basis, and MP2 in that and a quadruple-zeta one, in PySCF, 2 runs (4 to 5 atoms): 47 to 65 s each on 4 vCPUs (AMD EPYC, Intel Xeon)."]}